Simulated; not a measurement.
{"formula": "SrAc2S4", "space_group": "I-42d", "property": "orbital make-up of the electronic states", "method": {"name": "r²SCAN+rVV10, with Löwdin's projections of the states", "program": "our DFT code", "known_error": "In our tests on 61 crystals, our DFT code and VASP agreed within 0.05 eV on a centre and 1 point on a share nine times in ten, but another choice of orbitals often changes a share by 10 to 60% of itself, and typically moves a centre by 0.1 eV, or by 0.3 for an early metal's d and 0.7 for a metal's p."}, "notes": ["Our DFT code projects the states on free atoms' orbitals, made orthogonal by Löwdin's method, and our own script averages over energy, so counts and shares are approximate.", "A shell's centre is the mean energy of the middle 80% of its filled states, over all its element's atoms, and its marks are the means around their 10% and 90% points. Its count includes its share of the bonds, so a formally empty shell has one too.", "Energies are from the valence-band top, and states are counted down to −12 eV, or −17 for Ac 6d and S 3p. A shell may have gaps between its marks, so its centre is a mean and needn't be a level. Weight in a distant band can pull a mark far out, and the centre too.", "The shares of the highest filled and the lowest empty state are means over any states that are degenerate with them. Those within 0.3 eV can differ, since a flatter band nearby can outweigh that state.", "The rest of the states lies in shells that aren't named, such as most elements' outer s, or in no orbital, as between the atoms. Most metals' empty p shells aren't projected on, so their neighbours' counts and shares take in part of that weight.", "The empty d shell of Sr is projected on for the shares, and not for the counts.", "The d shells of Sr and Ac are wide enough to take in part of the neighbours' states, so their weight in the filled states can be too high.", "The f shell of Ac is empty in the free atom, so its count is mixed in from other states, and its weight in the filled states depends much on the projection.", "r²SCAN puts the empty f levels of Ac too low, so their share of the lowest empty states can be too high.", "The values leave out spin–orbit coupling.", "The remaining notes are on the crystal's structure and ground state.", "The gap in r²SCAN+rVV10 is typically 20 to 30% too narrow, by our tests."], "structure": {"cell": {"a": 8.993, "c": 8.989}, "sites": [["Sr", "4a", 0, 0, 0], ["Ac", "8d", 0.3693, 0.25, 0.125], ["S", "16e", 0.0747, 0.176, 0.3027]], "relaxed_in": "r²SCAN+rVV10", "starting_structure": "a guess, made by putting other elements into another crystal's structure, and relaxing or resizing it with learned potentials"}, "values": {"filled_shells": {"Ac 6d": {"electrons_per_atom": 1.8, "centre_eV": null, "lower_mark_eV": null, "upper_mark_eV": -0.8}, "Ac 5f": {"electrons_per_atom": 0.5, "centre_eV": -2.61, "lower_mark_eV": -10.9, "upper_mark_eV": -0.4}, "S 3p": {"electrons_per_atom": 4.8, "centre_eV": -1.59, "lower_mark_eV": -2.9, "upper_mark_eV": -0.5}}, "shares_within_0.3_eV_of_the_valence_band_top_percent": {"S 3p": 86, "Ac 5f": 5, "Ac 6d": 4, "Sr 4d": 2, "the rest": 3}, "shares_within_0.3_eV_of_the_conduction_band_bottom_percent": {"Ac 6d": 63, "Sr 4d": 15, "Ac 5f": 8, "S 3p": 7, "the rest": 6}, "shares_of_the_highest_filled_state_percent": {"S 3p": 88, "Ac 5f": 4, "Sr 4d": 2, "Ac 6d": 2, "the rest": 3}, "shares_of_the_lowest_empty_state_percent": {"Ac 6d": 71, "Sr 4d": 11, "S 3p": 6, "Ac 5f": 6, "the rest": 6}}, "ground_state": {"method": "r²SCAN+rVV10", "program": "our DFT code", "energy_above_hull_meV_per_atom": 0, "magnetic_order": "none"}, "notes_on_the_results": {"notes": ["Part of Ac 6d lies far down, among the s bands, which pull its lower mark down to −11.7 eV, and can pull its centre too, which comes out at −3.62 eV, so neither is given as a value."]}, "run_times": {"this_property": ["Our DFT code, r²SCAN+rVV10 single point with density of states, 2 runs (14 atoms, 4×4×4 k-mesh, 9×9×9 k-mesh for the density of states): 38 to 61 s each on 16 vCPUs.", "Of these, the runs added for the analysis of the shells (methods run: r²SCAN+rVV10) used 16 vCPU-minutes.", "Of these, the runs added for the analysis of the band edges (methods run: r²SCAN+rVV10) used 10 vCPU-minutes.", "A calculation may also rest on runs that weren't added for it."]}}